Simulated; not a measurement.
{"formula": "GdY3O6", "space_group": "C2", "property": "magnetic ground state among collinear orders", "method": {"name": "r²SCAN", "program": "dft", "known_error": "On compounds whose moments are Gd's in our tests, it told rightly whether a magnet has a net moment or is an antiferromagnet in 74 of 88, and gave a net moment to 14 of the 68 antiferromagnets. Its competing phases and elements may have used one too. Put on one zero, their energies agreed within 0.13 meV per atom in nine of ten, but about one magnetic run in fifty ended in another state."}, "notes": ["The moments are spins alone, and a site's is that within a sphere whose radius is about 0.4 of its atom's shortest bond.", "A label such as Gd1 counts that element's sites, in the structure's order.", "The gap in r²SCAN is typically 20 to 30% too narrow, by our tests."], "caution": "Some of these results are doubtful; see the notes after them.", "structure": {"cell": {"a": 15.073, "b": 10.658, "c": 10.653, "beta": 134.97}, "sites": [["Gd", "2a", 0, 0, 0], ["Gd", "2a", 0, 0.4985, 0], ["Gd", "4c", 0.0322, 0.7174, 0.7814], ["Y", "2b", 0, 0.4344, 0.5], ["Y", "2b", 0, 0.9358, 0.5], ["Y", "4c", 0.0329, 0.2174, 0.2837], ["Y", "4c", 0.2478, 0.2166, 0.7483], ["Y", "4c", 0.2498, 0.218, 0.2498], ["Y", "4c", 0.2496, 0.4673, 0.9665], ["Y", "4c", 0.2496, 0.9673, 0.5318], ["O", "4c", 0.1084, 0.0876, 0.5098], ["O", "4c", 0.1103, 0.3457, 0.2104], ["O", "4c", 0.1109, 0.5866, 0.707], ["O", "4c", 0.1127, 0.8467, 0.0149], ["O", "4c", 0.1189, 0.3163, 0.7594], ["O", "4c", 0.1211, 0.1202, 0.9787], ["O", "4c", 0.121, 0.8177, 0.4821], ["O", "4c", 0.1232, 0.6188, 0.264], ["O", "4c", 0.1518, 0.3579, 0.5221], ["O", "4c", 0.1528, 0.0782, 0.2837], ["O", "4c", 0.1523, 0.8598, 0.7815], ["O", "4c", 0.1534, 0.5764, 0.0231]], "relaxed_in": "r²SCAN", "starting_structure": "a guess, made by putting other elements into another crystal's structure, and relaxing or resizing it with learned potentials"}, "values": {"magnetic_order": "ferrimagnetic", "kind_of_order_is_decided_in_this_method": false, "net_moment_μB_per_formula_unit": 0.0, "site_moments_μB": {"Gd1": 6.85, "Gd2": 6.85, "Gd3": -6.85}, "list_of_orders": [{"order": "the ground state's order (spins opposed in all of the Gd2–Gd3 pairs at 3.56 Å, all of the Gd1–Gd3 pairs at 4.04 Å, none of the Gd3–Gd3 pairs at 5.35 Å and all of the Gd1–Gd3 pairs at 6.11 Å)", "energy_meV_per_magnetic_atom": -1.4}, {"order": "spins opposed in all of the Gd2–Gd3 pairs at 3.56 Å, all of the Gd1–Gd3 pairs at 4.04 Å, all of the Gd3–Gd3 pairs at 5.35 Å and all of the Gd1–Gd3 pairs at 6.11 Å", "energy_meV_per_magnetic_atom": -1.4}, {"order": "spins opposed in all of the Gd2–Gd3 pairs at 3.56 Å, all of the Gd1–Gd3 pairs at 4.04 Å, all of the Gd3–Gd3 pairs at 5.35 Å and none of the Gd1–Gd3 pairs at 6.11 Å", "energy_meV_per_magnetic_atom": -1.4}, {"order": "parallel spins", "energy_meV_per_magnetic_atom": 0}]}, "ground_state": {"method": "r²SCAN", "program": "dft", "energy_above_hull_meV_per_atom": 1}, "notes_on_the_results": {"notes": ["By their coarse meshes of k-points, the list's energies can be several meV off.", "The magnetic order is undecided, since the lowest states are too close to rank with confidence. One of them has a net moment of 3.5 μB per formula unit, and the values are for another. Its opposed Gd moments are equal, as in an antiferromagnet, and it counts as ferrimagnetic only because no symmetry relates their sites. Spins are opposed in all of the Gd2–Gd3 pairs at 3.56 Å and in all of the Gd1–Gd3 pairs at 4.04 Å.", "This is the lowest state found from 18 collinear starts. The list's distances and energies, per Gd, are from rougher runs with fewer k-points, on the structure relaxed from parallel spins. With the full k-points, and relaxed only where that promised a gain, this state lies 1.4 meV per Gd below parallel spins. Relaxing this order promised next to no gain, so its structure is the one to which the parallel start relaxed. In the rougher runs, an opposed order at −1.4 meV per Gd has a gap in r²SCAN that is 0.14 eV wider than parallel spins'. The list leaves out further states, from −1.4 up."]}}